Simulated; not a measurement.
{"formula": "RbSb2Br7", "space_group": "P-1", "property": "orbital make-up of the electronic states", "method": {"name": "r²SCAN+rVV10, with Löwdin's projections of the states", "program": "our DFT code", "known_error": "In our tests on 61 crystals, our DFT code and VASP agreed within 0.05 eV on a centre and 1 point on a share nine times in ten, but another choice of orbitals often changes a share by 10 to 60% of itself, and typically moves a centre by 0.1 eV, or by 0.3 for an early metal's d and 0.7 for a metal's p."}, "notes": ["Our DFT code projects the states on free atoms' orbitals, made orthogonal by Löwdin's method, and our own script averages over energy, so counts and shares are approximate.", "A shell's centre is the mean energy of the middle 80% of its filled states, over all its element's atoms, and its marks are the means around their 10% and 90% points. Its count includes its share of the bonds, so a formally empty shell has one too.", "Energies are from the valence-band top, and states are counted down to −17 eV. A shell may have gaps between its marks, so its centre is a mean and needn't be a level. Weight in a distant band can pull a mark far out, and the centre too.", "The shares of the highest filled and the lowest empty state are means over any states that are degenerate with them. Those within 0.3 eV can differ, since a flatter band nearby can outweigh that state.", "The rest of the states lies in shells that aren't named, such as most elements' outer s, or in no orbital, as between the atoms. Most metals' empty p shells aren't projected on, so their neighbours' counts and shares take in part of that weight.", "These states are calculated without spin–orbit coupling, which would split Br 4p, Rb 4p and Sb 5p.", "The remaining notes are on the crystal's structure and ground state.", "The gap of a halide in r²SCAN+rVV10 is typically 25 to 35% too narrow, by our tests.", "With spin–orbit coupling a gap in r²SCAN+rVV10 is usually too narrow, so it needn't be nearer the real one than the gap without."], "values": {"filled_shells": {"Rb 4p": {"electrons_per_atom": 6.0, "centre_eV": -9.74, "lower_mark_eV": -9.8, "upper_mark_eV": -9.7}, "Sb 5s": {"electrons_per_atom": 1.9, "centre_eV": -7.49, "lower_mark_eV": -11.8, "upper_mark_eV": -0.4}, "Sb 5p": {"electrons_per_atom": 2.2, "centre_eV": null, "lower_mark_eV": null, "upper_mark_eV": -1.9}, "Br 4p": {"electrons_per_atom": 5.4, "centre_eV": -1.82, "lower_mark_eV": -3.8, "upper_mark_eV": -0.6}}, "shares_within_0.3_eV_of_the_valence_band_top_percent": {"Br 4p": 79, "Sb 5s": 15, "Sb 5p": 5, "the rest": 1}, "shares_within_0.3_eV_of_the_conduction_band_bottom_percent": {"Sb 5p": 62, "Br 4p": 28, "Sb 5s": 1, "the rest": 9}, "shares_of_the_highest_filled_state_percent": {"Br 4p": 80, "Sb 5s": 15, "Sb 5p": 4, "the rest": 1}, "shares_of_the_lowest_empty_state_percent": {"Sb 5p": 62, "Br 4p": 27, "Sb 5s": 2, "the rest": 10}}, "structure": {"cell": {"a": 7.464, "b": 9.384, "c": 10.273, "alpha": 78.05, "beta": 85.48, "gamma": 76.94}, "sites": [["Rb", "2i", 0.1025, 0.153, 0.1916], ["Sb", "2i", 0.1868, 0.2894, 0.5708], ["Sb", "2i", 0.3666, 0.6533, 0.1171], ["Br", "2i", 0.0072, 0.7983, 0.1458], ["Br", "2i", 0.1244, 0.645, 0.5567], ["Br", "2i", 0.2302, 0.0139, 0.5592], ["Br", "2i", 0.2518, 0.4849, 0.9378], ["Br", "2i", 0.3778, 0.342, 0.349], ["Br", "2i", 0.3942, 0.8601, 0.9173], ["Br", "2i", 0.4506, 0.8167, 0.2835]], "relaxed_in": "r²SCAN+rVV10", "starting_structure": "a guess, made by putting other elements into another crystal's structure, and relaxing or resizing it with learned potentials"}, "ground_state": {"method": "r²SCAN+rVV10", "program": "our DFT code", "energy_above_hull_meV_per_atom": 0, "magnetic_order": "none"}, "notes_on_the_results": {"notes": ["Part of Sb 5p lies far down, among the s bands, which pull its lower mark down to −12.4 eV, and can pull its centre too, which comes out at −4.13 eV, so neither is given as a value.", "The highest energy at which Rb 4p holds most of the states is −9.67 eV, and the next band begins 0.95 eV above that."]}, "run_times": {"this_property": ["Our DFT code, r²SCAN+rVV10 single point with density of states (20 atoms, 36 k-points, 336-point k-mesh for the density of states): 3.1 min on 16 vCPUs (Intel Xeon)."]}}